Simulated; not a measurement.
{"material": "Fm-3m RbBr(100) on I4₁/a CaMoO₄(001)", "family": "junctions of semiconductors and insulators", "design": {"substrate": "CaMoO4", "film": "RbBr", "fit": 1}, "method": "One abrupt interface between two stoichiometric slabs in vacuum, at 0 K, with the film strained to the substrate. Indices are on the axes of each space group's standard setting. Each crystal was relaxed beforehand in r²SCAN+rVV10 in VASP. The learned potential PET-MAD ranked its faces and endings, and with D3 chose the arrangement, and but for magnetic metals and some other magnets set the film's thinning and inner displacements and each slab's far face, which DFT holds as they are. r²SCAN+rVV10 in our DFT code (PAW, 480 eV, dipole correction) relaxed up to 6 Å on each side of the interface, and the same atoms of each slab alone, for up to three pairs of endings. The values are those of the pair with the highest work of separation less the cost of its two cuts, which is the potential's less what the bare slabs gain in DFT. Band edges are those of the unstrained bulk crystals in HSE06, plus any spin–orbit shift from r²SCAN in VASP, lined up by the atoms' potentials in each slab's middle, and followed to the interface along any field there.", "check_against_measurements": {"summary": "The valence offsets were compared with published measurements on 103 pairs, whatever face was measured, and the conduction offsets on 40, many of them derived from measured gaps. They were 0.91 and 0.93 eV off (root mean square). Half of the valence offsets were within 0.38 eV, but 19 missed by over 1 eV, and the worst by 3.9 eV. Sorted afterwards, those with a face that is said to be made neutral by a partly filled plane, or with a warning of a field, did no better than predicting no change, and those with a gap of over 6 eV were about 1.2 eV off. The work and the dipole are unchecked. About a fifth of the library was added after this comparison: most of its magnets, ordered alloys and semimetals, every crystal of over 24 atoms, and those with Pr, Nd or a noble gas.", "properties": {"valence offset": {"bar": "missed, with a mean error in a change of 0.92 eV, against a bar of 0.35 and 1.76 for predicting no change", "least_change_taken_as_resolved": "0.95 eV"}, "conduction offset": {"bar": "missed, with a mean error in a change of 0.70 eV, against a bar of 0.35 and 1.42 for predicting no change", "least_change_taken_as_resolved": "0.95 eV"}}}, "known_limit": "Our DFT code often warns that a k-mesh, which is shifted off Γ, lacks the crystal's symmetry. For 107 bulk crystals with that warning, the HSE06 gaps were within 0.1 eV of VASP's. Its effect on the slabs is untested.", "warnings": ["Nothing tests how far the two crystals would react in time, or whether this interface could be grown. Other faces, endings or oxygen contents can give very different values."], "substrate": {"formula": "CaMoO4", "space_group": "I4_1/a", "lattice_lengths_A": [5.209, 5.209, 11.305], "face": "(001)", "cells_in_the_ending": 1, "outer_planes_before_relaxing": "O₂, CaMo at 1.0 Å, O₂ at 1.9 Å, O₂ at 2.8 Å", "on_the_relaxed_bare_face": "each element's outermost atom lies at a depth of 0.0 Å for O, 1.0 Å for Mo and 1.0 Å for Ca", "hse06_gap_eV": 4.82, "r2scan_rvv10_gap_without_spin_orbit_coupling_eV": 3.75, "spin_orbit_coupling_included": true, "bare_ionisation_energy_eV": 8.49, "bare_electron_affinity_eV": 3.67}, "film": {"formula": "RbBr", "space_group": "Fm-3m", "lattice_lengths_A": [6.857, 6.857, 6.857], "face": "(100)", "cells_in_the_ending": 1, "outer_planes_before_relaxing": "RbBr, RbBr at 3.4 Å", "on_the_relaxed_bare_face": "each element's outermost atom lies at a depth of 0.0 Å for Br and 0.0 Å for Rb", "note": "The lattice lengths are the unstrained crystal's, and the bare levels the strained film's.", "hse06_gap_eV": 5.36, "r2scan_rvv10_gap_without_spin_orbit_coupling_eV": 4.85, "spin_orbit_coupling_included": true, "bare_ionisation_energy_eV": 6.32, "bare_electron_affinity_eV": 0.96}, "fit": "5 cells of RbBr(100) on 4 of CaMoO₄(001), with [031] along [100], in 108.5 Å² and 228 atoms; the film is strained by −3.9% and −3.9% in the plane and +0.4% along its normal", "values": {"valence_offset_eV": 1.19, "conduction_offset_eV": 1.73, "work_of_separation_J_per_m2": 0.26, "shortest_distance_across_A": 2.87, "interface_dipole_eV": -0.97, "alignment": "staggered (type II), with the lower conduction edge in CaMoO₄ and the higher valence edge in RbBr"}, "standard_errors": {}, "definitions": {"valence_offset_eV": "The film's valence edge less the substrate's.", "conduction_offset_eV": "The film's conduction edge less the substrate's.", "work_of_separation_J_per_m2": "The energy to part the interface into two relaxed slabs, with the film still strained.", "shortest_distance_across_A": "The shortest distance between an atom of the substrate and one of the film.", "interface_dipole_eV": "How far joining raises the film's levels against the substrate's, from where a common vacuum level puts them."}, "search": ["the learned potential PET-MAD, with D3's dispersion, relaxed 32 placings, and has a work of separation of 0.32 J/m² for this one", "CaMoO₄ ends, before relaxing and in one cell of its face, in O₂, CaMo at 1.0 Å, O₂ at 1.9 Å, O₂ at 2.8 Å", "RbBr ends, before relaxing and in one cell of its face, in RbBr, RbBr at 3.4 Å"], "other_endings": [], "bonding": "shortest distance across 2.87 Å (Rb–O, the film's atom first); contacts within 1.17 times their covalent radii and 0.7 Å of both atoms' shortest: Rb–O 3.7 per nm² at 2.87–3.03 Å, Br–Ca 1.8 per nm² at 3.08 Å, Rb–Ca 1.8 per nm² at 4.12 Å", "structure": {"cell_A": [[10.418, 0.0, 0.0], [0.0, 10.418, 0.0], [0.0, 0.0, 53.76]], "symbols": "O O Ca Mo O O O O Ca Mo O O O O Ca Mo O O O O Ca Mo O O O O Ca Mo O O O O Ca Mo O O O O Ca Mo O O O O Ca Mo O O O O Ca Mo O O O O Ca Mo O O O O Ca Mo O O O O Ca Mo O O O O Ca Mo O O O O Ca Mo O O O O Ca Mo O O O O Ca Mo O O O O Ca Mo O O O O Ca Mo O O O O Ca Mo O O O O Ca Mo O O O O Ca Mo O O O O Ca Mo O O O O Ca Mo O O O O Ca Mo O O O O Ca Mo O O O O Ca Mo O O O O Ca Mo O O O O Ca Mo O O Rb Br Rb Br Rb Br Rb Br Rb Br Rb Br Rb Br Rb Br Rb Br Rb Br Rb Br Rb Br Rb Br Rb Br Rb Br Rb Br Rb Br Rb Br Rb Br Rb Br Rb Br Rb Br Rb Br Rb Br Rb Br Rb Br Rb Br Rb Br Rb Br Rb Br", "substrate_atoms": 168, "positions_from_the_learned_potential_A": [[0.88, 4.06, 7.4], [4.33, 1.16, 7.4], [2.6, 2.6, 8.43], [10.41, 0.0, 8.38], [3.92, 4.32, 9.28], [1.28, 0.89, 9.28], [1.26, 3.45, 10.22], [3.96, 1.76, 10.22], [2.6, 0.0, 11.15], [10.42, 2.6, 11.16], [4.41, 3.85, 12.13], [0.8, 1.36, 12.13], [3.4, 1.34, 13.04], [1.81, 3.87, 13.04], [0.0, 0.0, 14.01], [2.6, 2.6, 14.01], [1.34, 1.81, 14.98], [3.87, 3.4, 14.98], [3.87, 0.8, 15.87], [1.34, 4.41, 15.87], [0.0, 2.6, 16.83], [2.6, 0.0, 16.83], [1.81, 1.26, 17.8], [3.4, 3.95, 17.8], [0.8, 3.95, 18.69], [4.41, 1.26, 18.69], [2.6, 2.6, 19.66], [0.0, 0.0, 19.66], [3.95, 4.41, 20.63], [1.26, 0.8, 20.63], [1.26, 3.42, 21.53], [3.95, 1.81, 21.58], [2.62, 10.4, 22.49], [0.0, 2.6, 22.47], [4.39, 3.85, 23.52], [0.85, 1.36, 23.42], [3.44, 1.21, 24.44], [1.75, 3.86, 24.4], [10.4, 10.41, 25.12], [2.53, 2.5, 25.29], [1.29, 1.67, 26.22], [3.69, 3.25, 26.36], [0.88, 9.27, 7.4], [4.33, 6.37, 7.4], [2.6, 7.81, 8.43], [10.41, 5.21, 8.38], [3.92, 9.53, 9.28], [1.28, 6.1, 9.28], [1.26, 8.66, 10.22], [3.96, 6.97, 10.22], [2.6, 5.21, 11.15], [10.42, 7.81, 11.16], [4.41, 9.06, 12.13], [0.8, 6.57, 12.13], [3.4, 6.55, 13.04], [1.81, 9.08, 13.04], [0.0, 5.21, 14.01], [2.6, 7.81, 14.01], [1.34, 7.01, 14.98], [3.87, 8.61, 14.98], [3.87, 6.01, 15.87], [1.34, 9.62, 15.87], [0.0, 7.81, 16.83], [2.6, 5.21, 16.83], [1.81, 6.47, 17.8], [3.4, 9.16, 17.8], [0.8, 9.16, 18.69], [4.41, 6.47, 18.69], [2.6, 7.81, 19.66], [0.0, 5.21, 19.66], [3.95, 9.62, 20.63], [1.26, 6.01, 20.63], [1.24, 8.63, 21.52], [3.95, 7.01, 21.57], [2.63, 5.19, 22.5], [0.0, 7.81, 22.49], [4.38, 9.06, 23.5], [0.88, 6.56, 23.41], [3.49, 6.5, 24.42], [1.67, 9.04, 24.32], [0.02, 5.22, 25.12], [2.54, 7.78, 25.26], [1.38, 6.9, 26.25], [3.63, 8.71, 26.28], [6.08, 4.06, 7.4], [9.54, 1.16, 7.4], [7.81, 2.6, 8.43], [5.21, 0.0, 8.38], [9.13, 4.32, 9.28], [6.49, 0.89, 9.28], [6.46, 3.45, 10.22], [9.16, 1.76, 10.22], [7.81, 0.0, 11.15], [5.21, 2.6, 11.16], [9.62, 3.85, 12.13], [6.01, 1.36, 12.13], [8.61, 1.34, 13.04], [7.01, 3.87, 13.04], [5.21, 0.0, 14.01], [7.81, 2.6, 14.01], [6.55, 1.81, 14.98], [9.08, 3.4, 14.98], [9.08, 0.8, 15.87], [6.55, 4.41, 15.87], [5.21, 2.6, 16.83], [7.81, 0.0, 16.83], [7.01, 1.26, 17.8], [8.61, 3.95, 17.8], [6.01, 3.95, 18.69], [9.62, 1.26, 18.69], [7.81, 2.6, 19.66], [5.21, 0.0, 19.66], [9.16, 4.41, 20.63], [6.47, 0.8, 20.63], [6.47, 3.4, 21.58], [9.17, 1.79, 21.52], [7.78, 0.02, 22.5], [5.21, 2.6, 22.54], [9.57, 3.85, 23.42], [6.03, 1.36, 23.52], [8.67, 1.35, 24.4], [6.97, 4.0, 24.43], [5.24, 10.4, 25.36], [7.89, 2.71, 25.29], [6.73, 1.95, 26.35], [9.13, 3.54, 26.22], [6.08, 9.27, 7.4], [9.54, 6.37, 7.4], [7.81, 7.81, 8.43], [5.21, 5.21, 8.38], [9.13, 9.53, 9.28], [6.49, 6.1, 9.28], [6.46, 8.66, 10.22], [9.16, 6.97, 10.22], [7.81, 5.21, 11.15], [5.21, 7.81, 11.16], [9.62, 9.06, 12.13], [6.01, 6.57, 12.13], [8.61, 6.55, 13.04], [7.01, 9.08, 13.04], [5.21, 5.21, 14.01], [7.81, 7.81, 14.01], [6.55, 7.01, 14.98], [9.08, 8.61, 14.98], [9.08, 6.01, 15.87], [6.55, 9.62, 15.87], [5.21, 7.81, 16.83], [7.81, 5.21, 16.83], [7.01, 6.47, 17.8], [8.61, 9.16, 17.8], [6.01, 9.16, 18.69], [9.62, 6.47, 18.69], [7.81, 7.81, 19.66], [5.21, 5.21, 19.66], [9.16, 9.62, 20.63], [6.47, 6.01, 20.63], [6.47, 8.61, 21.57], [9.18, 7.0, 21.52], [7.79, 5.23, 22.49], [5.21, 7.81, 22.54], [9.54, 9.07, 23.41], [6.04, 6.57, 23.5], [8.75, 6.59, 24.32], [6.94, 9.13, 24.43], [5.18, 5.22, 25.36], [7.88, 7.85, 25.26], [6.79, 6.91, 26.28], [9.04, 8.72, 26.25], [6.24, 9.86, 46.35], [7.28, 6.73, 46.36], [7.28, 6.73, 42.92], [6.24, 9.85, 42.92], [6.23, 9.86, 39.46], [7.27, 6.73, 39.46], [7.27, 6.73, 36.02], [6.23, 9.86, 36.02], [6.22, 9.91, 32.24], [7.22, 6.79, 32.58], [7.37, 6.79, 29.05], [6.16, 9.87, 28.41], [8.32, 3.61, 46.35], [9.36, 0.48, 46.36], [9.37, 0.48, 42.92], [8.33, 3.6, 42.92], [8.32, 3.6, 39.46], [9.36, 0.48, 39.46], [9.36, 0.48, 36.02], [8.32, 3.6, 36.02], [8.33, 3.65, 32.66], [9.32, 0.48, 32.59], [9.39, 0.53, 28.98], [8.31, 3.64, 29.44], [2.07, 1.52, 46.35], [3.11, 8.82, 46.36], [3.12, 8.81, 42.92], [2.07, 1.52, 42.92], [2.06, 1.52, 39.46], [3.11, 8.81, 39.46], [3.11, 8.81, 36.02], [2.06, 1.52, 36.02], [2.05, 1.5, 32.66], [3.15, 8.77, 32.59], [3.07, 8.81, 29.05], [2.14, 1.53, 29.45], [4.15, 5.69, 46.35], [5.19, 2.56, 46.36], [5.2, 2.56, 42.92], [4.16, 5.68, 42.92], [4.15, 5.69, 39.46], [5.19, 2.56, 39.46], [5.19, 2.56, 36.02], [4.15, 5.69, 36.02], [4.16, 5.66, 32.24], [5.19, 2.58, 32.57], [5.22, 2.6, 28.84], [4.27, 5.74, 28.42], [10.4, 7.77, 46.35], [1.03, 4.65, 46.36], [1.03, 4.64, 42.92], [10.41, 7.77, 42.92], [10.4, 7.77, 39.46], [1.02, 4.65, 39.46], [1.02, 4.65, 36.02], [10.4, 7.77, 36.02], [10.4, 7.77, 32.64], [1.06, 4.66, 32.59], [1.05, 4.63, 28.93], [0.01, 7.79, 29.39]], "relaxed_positions_A": [[0.88, 4.06, 7.4], [4.33, 1.16, 7.4], [2.6, 2.6, 8.43], [10.41, 0.0, 8.38], [3.92, 4.32, 9.28], [1.28, 0.89, 9.28], [1.26, 3.45, 10.22], [3.96, 1.76, 10.22], [2.6, 0.0, 11.15], [10.42, 2.6, 11.16], [4.41, 3.85, 12.13], [0.8, 1.36, 12.13], [3.4, 1.34, 13.04], [1.81, 3.87, 13.04], [0.0, 0.0, 14.01], [2.6, 2.6, 14.01], [1.34, 1.81, 14.98], [3.87, 3.4, 14.98], [3.87, 0.8, 15.87], [1.34, 4.41, 15.87], [0.0, 2.6, 16.83], [2.6, 0.0, 16.83], [1.81, 1.26, 17.8], [3.4, 3.95, 17.8], [0.8, 3.95, 18.69], [4.41, 1.26, 18.69], [2.6, 2.6, 19.66], [0.0, 0.0, 19.66], [3.95, 4.41, 20.63], [1.26, 0.8, 20.63], [1.25, 3.42, 21.5], [3.96, 1.81, 21.54], [2.62, 10.4, 22.49], [-0.0, 2.6, 22.46], [4.38, 3.84, 23.5], [0.85, 1.36, 23.41], [3.45, 1.21, 24.37], [1.74, 3.87, 24.37], [10.4, 10.4, 25.13], [2.52, 2.48, 25.25], [1.3, 1.65, 26.18], [3.7, 3.2, 26.32], [0.88, 9.27, 7.4], [4.33, 6.37, 7.4], [2.6, 7.81, 8.43], [10.41, 5.21, 8.38], [3.92, 9.53, 9.28], [1.28, 6.1, 9.28], [1.26, 8.66, 10.22], [3.96, 6.97, 10.22], [2.6, 5.21, 11.15], [10.42, 7.81, 11.16], [4.41, 9.06, 12.13], [0.8, 6.57, 12.13], [3.4, 6.55, 13.04], [1.81, 9.08, 13.04], [0.0, 5.21, 14.01], [2.6, 7.81, 14.01], [1.34, 7.01, 14.98], [3.87, 8.61, 14.98], [3.87, 6.01, 15.87], [1.34, 9.62, 15.87], [0.0, 7.81, 16.83], [2.6, 5.21, 16.83], [1.81, 6.47, 17.8], [3.4, 9.16, 17.8], [0.8, 9.16, 18.69], [4.41, 6.47, 18.69], [2.6, 7.81, 19.66], [0.0, 5.21, 19.66], [3.95, 9.62, 20.63], [1.26, 6.01, 20.63], [1.23, 8.62, 21.5], [3.96, 7.01, 21.55], [2.63, 5.19, 22.51], [0.0, 7.81, 22.49], [4.37, 9.05, 23.48], [0.89, 6.55, 23.4], [3.5, 6.51, 24.38], [1.65, 9.03, 24.26], [0.02, 5.23, 25.13], [2.54, 7.78, 25.22], [1.38, 6.91, 26.2], [3.6, 8.73, 26.24], [6.08, 4.06, 7.4], [9.54, 1.16, 7.4], [7.81, 2.6, 8.43], [5.21, 0.0, 8.38], [9.13, 4.32, 9.28], [6.49, 0.89, 9.28], [6.46, 3.45, 10.22], [9.16, 1.76, 10.22], [7.81, 0.0, 11.15], [5.21, 2.6, 11.16], [9.62, 3.85, 12.13], [6.01, 1.36, 12.13], [8.61, 1.34, 13.04], [7.01, 3.87, 13.04], [5.21, 0.0, 14.01], [7.81, 2.6, 14.01], [6.55, 1.81, 14.98], [9.08, 3.4, 14.98], [9.08, 0.8, 15.87], [6.55, 4.41, 15.87], [5.21, 2.6, 16.83], [7.81, 0.0, 16.83], [7.01, 1.26, 17.8], [8.61, 3.95, 17.8], [6.01, 3.95, 18.69], [9.62, 1.26, 18.69], [7.81, 2.6, 19.66], [5.21, 0.0, 19.66], [9.16, 4.41, 20.63], [6.47, 0.8, 20.63], [6.46, 3.4, 21.54], [9.17, 1.79, 21.5], [7.78, 0.02, 22.51], [5.21, 2.6, 22.52], [9.57, 3.85, 23.41], [6.04, 1.37, 23.5], [8.68, 1.34, 24.37], [6.97, 4.0, 24.37], [5.23, 10.41, 25.35], [7.89, 2.72, 25.25], [6.72, 2.0, 26.32], [9.12, 3.56, 26.18], [6.08, 9.27, 7.4], [9.54, 6.37, 7.4], [7.81, 7.81, 8.43], [5.21, 5.21, 8.38], [9.13, 9.53, 9.28], [6.49, 6.1, 9.28], [6.46, 8.66, 10.22], [9.16, 6.97, 10.22], [7.81, 5.21, 11.15], [5.21, 7.81, 11.16], [9.62, 9.06, 12.13], [6.01, 6.57, 12.13], [8.61, 6.55, 13.04], [7.01, 9.08, 13.04], [5.21, 5.21, 14.01], [7.81, 7.81, 14.01], [6.55, 7.01, 14.98], [9.08, 8.61, 14.98], [9.08, 6.01, 15.87], [6.55, 9.62, 15.87], [5.21, 7.81, 16.83], [7.81, 5.21, 16.83], [7.01, 6.47, 17.8], [8.61, 9.16, 17.8], [6.01, 9.16, 18.69], [9.62, 6.47, 18.69], [7.81, 7.81, 19.66], [5.21, 5.21, 19.66], [9.16, 9.62, 20.63], [6.47, 6.01, 20.63], [6.46, 8.61, 21.55], [9.19, 7.01, 21.5], [7.8, 5.23, 22.49], [5.21, 7.81, 22.53], [9.53, 9.08, 23.4], [6.05, 6.57, 23.48], [8.76, 6.59, 24.26], [6.92, 9.12, 24.38], [5.19, 5.21, 25.35], [7.88, 7.84, 25.22], [6.82, 6.89, 26.24], [9.04, 8.71, 26.2], [6.24, 9.87, 46.36], [7.28, 6.74, 46.36], [7.29, 6.74, 42.92], [6.25, 9.86, 42.92], [6.24, 9.87, 39.47], [7.28, 6.74, 39.47], [7.28, 6.74, 36.02], [6.24, 9.87, 36.02], [6.22, 9.91, 32.53], [7.24, 6.8, 32.55], [7.32, 6.82, 29.07], [6.16, 9.87, 28.24], [8.33, 3.62, 46.36], [9.37, 0.49, 46.36], [9.38, 0.49, 42.92], [8.33, 3.61, 42.92], [8.32, 3.62, 39.47], [9.36, 0.49, 39.47], [9.36, 0.49, 36.02], [8.32, 3.62, 36.02], [8.34, 3.66, 32.66], [9.33, 0.49, 32.55], [9.33, 0.54, 29.07], [8.3, 3.68, 29.39], [2.08, 1.54, 46.36], [3.12, 8.83, 46.36], [3.12, 8.82, 42.92], [2.08, 1.53, 42.92], [2.07, 1.53, 39.47], [3.11, 8.83, 39.47], [3.11, 8.83, 36.02], [2.07, 1.53, 36.02], [2.06, 1.5, 32.65], [3.15, 8.78, 32.55], [3.1, 8.78, 29.07], [2.12, 1.49, 29.39], [4.16, 5.7, 46.36], [5.2, 2.58, 46.36], [5.21, 2.57, 42.92], [4.17, 5.7, 42.92], [4.16, 5.7, 39.47], [5.2, 2.58, 39.47], [5.2, 2.58, 36.02], [4.16, 5.7, 36.02], [4.17, 5.67, 32.53], [5.2, 2.58, 32.49], [5.21, 2.59, 28.87], [4.26, 5.74, 28.24], [10.41, 7.79, 46.36], [1.03, 4.66, 46.36], [1.04, 4.66, 42.92], [10.42, 7.78, 42.92], [10.41, 7.78, 39.47], [1.03, 4.66, 39.47], [1.03, 4.66, 36.02], [10.41, 7.78, 36.02], [10.41, 7.79, 32.64], [1.07, 4.66, 32.55], [1.08, 4.62, 29.06], [0.0, 7.79, 29.34]], "largest_force_eV_per_A": 0.066}, "run_times": ["structure search with the learned potential PET-MAD and D3 (228 atoms): 536 s on 16 vCPUs (AMD EPYC).", "r²SCAN+rVV10 potentials and edges of a bulk crystal in our DFT code, 2 runs (2 to 12 atoms): 4 to 6 s each on 16 vCPUs (AMD EPYC).", "HSE06 band edges of a bulk crystal in our DFT code, 2 runs (2 to 12 atoms): 5 to 10 s each on 16 vCPUs (AMD EPYC).", "r²SCAN+rVV10 relaxation of a slab in our DFT code, 3 runs (60 to 228 atoms): 39 to 787 s each on 16 vCPUs (Intel Xeon).", "r²SCAN+rVV10 single point of a slab in our DFT code, 3 runs (60 to 228 atoms): 39 to 192 s each on 16 vCPUs (Intel Xeon)."]}